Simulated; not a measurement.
{"material": "P6₃/mcm Zr₅Al₃C(0001) on Cmm2 V₂MoO₈(010)", "family": "metals on semiconductors and insulators", "design": {"substrate": "V2MoO8", "film": "Zr5Al3C", "fit": 1}, "method": "One abrupt interface between two stoichiometric slabs in vacuum, at 0 K, with the film strained to the substrate. Indices are on the axes of each space group's standard setting. Each crystal was relaxed beforehand in r²SCAN+rVV10 in VASP. The learned potential PET-MAD ranked its faces and endings, and with D3 chose the arrangement, and but for magnetic metals and some other magnets set the film's thinning and inner displacements and each slab's far face, which DFT holds as they are. r²SCAN+rVV10 in our DFT code (PAW, 480 eV, dipole correction) relaxed up to 6 Å on each side of the interface, and the same atoms of each slab alone, for up to three pairs of endings. The values are those of the pair with the highest work of separation less the cost of its two cuts, which is the potential's. That pair's bare film is then compared, by its shape, with a table, made once beforehand, of the substrates that this library's calculations relaxed for the same cut of its face. Here the most like of them lies clearly above the lowest in a cell that tiles this one, of those with no more paired anions. So the film is also started from that lowest slab, strained to fit, and relaxed and run in the same way as the search's. It ends 0.60 J/m² lower, so the work of separation, the film's bare levels and the dipole are that film's. Band edges are those of the unstrained bulk crystals in HSE06, plus any spin–orbit shift, lined up by the atoms' potentials in each slab's middle, and followed to the interface along any field there. The spin–orbit shifts of V₂MoO₈ are from r²SCAN in VASP.", "check_against_measurements": {"summary": "The barriers were compared with published measurements on 249 pairs, whatever face was measured and with a pair's two barriers related by its measured gap, and were 0.45 eV off for electrons and 0.53 for holes (root mean square), with the largest misses on wide gaps. Their differences between two substrates under one metal beat predicting none, though for electrons only narrowly without the gaps of over 5 eV, but those between two metals on one substrate didn't: they were 0.44 eV off against 0.38, though 70% of those measured at 0.2 eV or more had the right sign. The works were compared with those of 62 pairs, mostly from liquid drops on ceramics or glass and then raised by 28% (the median by which the solid metals' calculated surface energies exceed their liquids' measured surface tensions), and were 0.76 J/m² too high on average, most of all on nitrides, SiC and diamond, and their differences were worse than predicting none (1.04 against 0.54 J/m²). The dipole is unchecked. Where two metals' barriers were calculated to differ by 0.65 eV or more, the measured difference was typically a third of that, so a ranking of metals is the calculation's, and may not hold in real contacts. The 25 electron barriers that were calculated at 0.6 eV or less, with 1.5 eV or more for holes, were 0.5 eV too low on average. About a fifth of the library was added after this comparison: most of its magnets, ordered alloys and semimetals, every crystal of over 24 atoms, and those with Pr, Nd or a noble gas. Eleven electron barriers with those metals, seven of them Cr's, were then 0.77 eV off, or 0.43 without Cr on BN, which was 2.2 eV too low. Three more were stopped unfinished.", "properties": {"electron barrier": {"bar": "missed, with an error in a change of substrate of 0.63 eV, against a bar of 0.40 and 1.31 for predicting no change", "least_change_taken_as_resolved": "0.65 eV"}, "hole barrier": {"bar": "missed, with an error in a change of substrate of 0.80 eV, against a bar of 0.40 and 1.71 for predicting no change", "least_change_taken_as_resolved": "0.8 eV"}}, "failed": {"a barrier's change between two metals on one substrate": "an error of 0.44 eV, against a bar of 0.40 and 0.38 for predicting no change", "work of separation": "an error in a change of 1.04 J/m², against a bar of 0.45 and 0.54 for predicting no change"}}, "known_limit": "Against measurements of liquid metals on crystals with a gap, this method's works of separation did worse than predicting no change. They are those of ideal, clean faces, and can be many times the measured ones, above all on diamond, SiC and nitrides. Our DFT code often warns that a k-mesh, which is shifted off Γ, lacks the crystal's symmetry. For 107 bulk crystals with that warning, the HSE06 gaps were within 0.1 eV of VASP's. Its effect on the slabs is untested.", "warnings": ["Nothing tests how far the two crystals would react in time, or whether this interface could be grown. Other faces, endings or oxygen contents can give very different values."], "caution": "Some of these results are doubtful; see the notes after them.", "substrate": {"formula": "V2MoO8", "space_group": "Cmm2", "lattice_lengths_A": [3.654, 19.198, 3.999], "face": "(010)", "cells_in_the_ending": 1, "outer_planes_before_relaxing": "O, VO at 0.4 Å, O at 2.1 Å", "on_the_relaxed_bare_face": "each element's outermost atom lies at a depth of 0.0 Å for O, 1.1 Å for V and 4.6 Å for Mo", "hse06_gap_eV": 1.95, "r2scan_rvv10_gap_without_spin_orbit_coupling_eV": 1.01, "spin_orbit_coupling_included": true, "bare_ionisation_energy_eV": null, "bare_electron_affinity_eV": null}, "film": {"formula": "Zr5Al3C", "space_group": "P6_3/mcm", "lattice_lengths_A": [8.297, 8.297, 5.617], "face": "(0001)", "cells_in_the_ending": 1, "outer_planes_before_relaxing": "Zr₂C, Zr₃Al₃ at 1.4 Å, Zr₂C at 2.8 Å", "on_the_relaxed_bare_face": "each element's outermost atom lies at a depth of 0.0 Å for Zr, 0.4 Å for C and 1.1 Å for Al", "note": "The lattice lengths are the unstrained crystal's, and the bare levels the strained film's.", "bare_work_function_eV": 3.2}, "fit": "1 cell of Zr₅Al₃C(0001) on 4 of V₂MoO₈(010), with [2-1-10] along [001], in 58.5 Å² and 177 atoms; the film is strained by +1.7% and −3.6% in the plane and +1.3% along its normal", "values": {"electron_barrier_eV": -0.19, "hole_barrier_eV": 2.14, "work_of_separation_J_per_m2": 3.45, "shortest_distance_across_A": 2.04, "interface_dipole_eV": null}, "standard_errors": {"electron_barrier_eV": 0.2, "hole_barrier_eV": 0.2, "interface_dipole_eV": null}, "definitions": {"electron_barrier_eV": "The substrate's conduction edge less the Fermi level.", "hole_barrier_eV": "The Fermi level less the substrate's valence edge.", "work_of_separation_J_per_m2": "The energy to part the interface into two relaxed slabs, with the film still strained.", "shortest_distance_across_A": "The shortest distance between an atom of the substrate and one of the film.", "interface_dipole_eV": "How far joining raises the film's levels against the substrate's, from where a common vacuum level puts them.", "standard_errors": "Rough allowances for tied endings, a field in a slab, charge in r²SCAN's bands or a semimetal's gap on the k-mesh. They aren't statistical, and leave out the method's own error."}, "search": ["the learned potential PET-MAD, with D3's dispersion, relaxed 32 placings of 2 pairs of endings, and has a work of separation of 4.04 J/m² for this one, against its own bare slabs", "V₂MoO₈ ends, before relaxing and in one cell of its face, in O, VO at 0.4 Å, O at 2.1 Å", "Zr₅Al₃C ends, before relaxing and in one cell of its face, in Zr₂C, Zr₃Al₃ at 1.4 Å, Zr₂C at 2.8 Å"], "other_endings": ["with Zr₅Al₃C ending in Zr₃Al₃, Zr₂C at 1.4 Å, Zr₃Al₃ at 2.8 Å, the search's own cells rank 0.57 J/m² behind in the same DFT, and that pair was taken no further"], "bonding": "shortest distance across 2.04 Å (Zr–O, the film's atom first); contacts within 1.17 times their covalent radii and 0.7 Å of both atoms' shortest: Zr–O 18.8 per nm² at 2.04–2.37 Å", "structure": {"cell_A": [[0.0, 7.998, 0.0], [-7.308, -3.999, 0.0], [0.0, 0.0, 56.0]], "symbols": "O V O O Mo O O O O V O O V O O Mo O O O O V O O V O O Mo O O O O V O O V O O Mo O O O O V O O V O O Mo O O O O V O O V O O Mo O O O O V O O V O O Mo O O O O V O O V O O Mo O O O O V O O V O O Mo O O O O V O O V O O Mo O O O O V O O V O O Mo O O O O V O O V O O Mo O O O O V O Zr Zr Zr Al Al Al Zr Zr C Zr Zr Zr Al Al Al Zr Zr C Zr Zr Zr Al Al Al Zr Zr C Zr Zr Zr Al Al Al Zr Zr C Zr Zr Zr Al Al Al Zr Zr C", "substrate_atoms": 132, "positions_from_the_learned_potential_A": [[-1.95, 3.45, 7.3], [-7.24, -0.22, 7.71], [-3.72, 1.37, 7.47], [-3.66, 3.6, 9.44], [-3.78, 3.91, 11.31], [-3.74, 1.61, 11.31], [-1.88, 3.53, 11.32], [-0.0, 3.6, 13.18], [-3.65, 1.58, 14.9], [-3.65, 3.97, 14.91], [-1.83, 3.65, 15.31], [-3.65, 3.65, 16.89], [-1.83, 3.97, 17.29], [-1.83, 1.58, 17.3], [-1.83, 3.6, 19.02], [-1.83, 3.9, 20.9], [-1.83, 1.6, 20.9], [-3.65, 3.53, 20.9], [-1.83, 3.6, 22.78], [-1.83, 1.58, 24.5], [-1.83, 3.97, 24.51], [-3.65, 3.65, 24.91], [-1.83, 3.65, 26.49], [-0.0, 3.97, 26.89], [-3.65, 1.58, 26.9], [-3.65, 3.6, 28.62], [-3.65, 3.83, 30.45], [-3.69, 1.45, 30.62], [-1.83, 3.41, 30.61], [-7.31, -0.72, 32.76], [-3.68, 1.51, 34.47], [-3.64, 3.48, 34.18], [-1.75, 3.49, 35.03], [-1.95, -0.55, 7.3], [-7.24, 3.78, 7.71], [-3.72, 5.37, 7.47], [-3.66, -0.4, 9.44], [-3.78, -0.09, 11.31], [-3.74, 5.61, 11.31], [-1.88, -0.47, 11.32], [-0.0, 7.6, 13.18], [-3.65, 5.58, 14.9], [-3.65, -0.03, 14.91], [-1.83, -0.35, 15.31], [-3.65, -0.35, 16.89], [-1.83, -0.03, 17.29], [-1.83, 5.58, 17.3], [-1.83, -0.39, 19.02], [-1.83, -0.1, 20.9], [-1.83, 5.6, 20.9], [-3.65, -0.46, 20.9], [-1.83, -0.39, 22.78], [-1.83, 5.58, 24.5], [-1.83, -0.03, 24.51], [-3.65, -0.35, 24.91], [-1.83, -0.35, 26.49], [-0.0, 7.97, 26.89], [-3.65, 5.58, 26.9], [-3.65, -0.39, 28.62], [-3.67, -0.24, 30.45], [-3.62, 5.53, 30.55], [-1.81, -0.6, 30.65], [-0.0, 7.96, 32.58], [-3.64, 5.52, 34.5], [-3.68, -0.53, 34.17], [-1.89, -0.42, 34.62], [-5.6, -0.55, 7.3], [-3.59, -0.22, 7.71], [-0.07, 1.37, 7.47], [-0.0, 3.6, 9.44], [-0.13, 3.91, 11.31], [-0.09, 1.61, 11.31], [-5.54, -0.47, 11.32], [-3.65, -0.39, 13.18], [-7.31, -2.42, 14.9], [-7.31, -0.03, 14.91], [-5.48, -0.35, 15.31], [-7.31, -0.35, 16.89], [-5.48, -0.03, 17.29], [-5.48, -2.42, 17.3], [-5.48, -0.39, 19.02], [-5.48, -0.1, 20.9], [-5.48, -2.4, 20.9], [-7.31, -0.46, 20.9], [-5.48, -0.39, 22.78], [-5.48, -2.42, 24.5], [-5.48, -0.03, 24.51], [-7.31, -0.35, 24.91], [-5.48, -0.35, 26.49], [-3.65, -0.03, 26.89], [-7.31, -2.42, 26.9], [-7.31, -0.39, 28.62], [-7.3, -0.24, 30.44], [-0.05, 1.55, 30.45], [-5.49, -0.66, 30.6], [-3.78, -0.51, 32.55], [-0.01, 0.8, 35.56], [-0.0, 3.94, 34.25], [-5.57, -0.51, 35.03], [-5.6, 3.45, 7.3], [-3.59, 3.78, 7.71], [-0.07, 5.37, 7.47], [-0.0, 7.6, 9.44], [-0.13, 7.91, 11.31], [-0.09, 5.61, 11.31], [-5.54, 3.53, 11.32], [-3.65, 3.6, 13.18], [-7.31, 1.58, 14.9], [-7.31, 3.97, 14.91], [-5.48, 3.65, 15.31], [-7.31, 3.65, 16.89], [-5.48, 3.97, 17.29], [-5.48, 1.58, 17.3], [-5.48, 3.6, 19.02], [-5.48, 3.9, 20.9], [-5.48, 1.6, 20.9], [-7.31, 3.53, 20.9], [-5.48, 3.6, 22.78], [-5.48, 1.58, 24.5], [-5.48, 3.97, 24.51], [-7.31, 3.65, 24.91], [-5.48, 3.65, 26.49], [-3.65, 3.97, 26.89], [-7.31, 1.58, 26.9], [-7.31, 3.6, 28.62], [-0.02, 7.84, 30.44], [-7.27, 1.45, 30.7], [-5.49, 3.47, 30.65], [-3.54, 3.55, 32.56], [-0.01, 5.64, 34.04], [-0.01, 7.41, 34.11], [-5.43, 3.58, 34.64], [-0.01, 7.37, 48.51], [-1.69, 4.6, 48.48], [-5.65, 0.6, 48.49], [-0.01, 2.32, 48.55], [-4.42, 3.13, 48.7], [-2.92, -0.87, 48.69], [-4.86, -2.44, 47.45], [-2.47, 1.56, 47.46], [-0.01, 5.54, 47.32], [-0.01, 3.76, 45.79], [-5.69, 2.48, 45.8], [-1.64, 6.48, 45.8], [-0.01, 0.85, 45.97], [-3.0, 3.95, 45.93], [-4.33, -0.05, 45.93], [-2.44, 1.57, 44.42], [-4.89, -2.43, 44.43], [-0.01, 5.57, 44.42], [-0.02, 7.37, 42.99], [-1.63, 4.65, 42.99], [-5.7, 0.66, 42.99], [-0.01, 2.32, 42.99], [-4.39, 3.16, 42.99], [-2.95, -0.85, 42.99], [-4.89, -2.43, 41.56], [-2.45, 1.57, 41.57], [-0.01, 5.57, 41.57], [-0.01, 3.77, 40.2], [-5.68, 2.46, 40.14], [-1.65, 6.46, 40.14], [-0.02, 0.82, 40.16], [-2.98, 3.93, 40.07], [-4.35, -0.07, 40.07], [-2.47, 1.51, 38.68], [-4.86, -2.5, 38.68], [-0.01, 5.41, 38.49], [-0.02, 7.55, 37.49], [-1.84, 4.43, 37.15], [-5.5, 0.43, 37.16], [-0.01, 2.35, 37.79], [-4.39, 3.09, 37.46], [-2.94, -0.9, 37.47], [-5.3, -2.55, 35.65], [-2.03, 1.44, 35.64], [-0.01, 5.49, 36.99]], "relaxed_positions_A": [[-1.95, 3.45, 7.3], [-7.24, -0.22, 7.71], [-3.72, 1.37, 7.47], [-3.66, 3.6, 9.44], [-3.78, 3.91, 11.31], [-3.74, 1.61, 11.31], [-1.88, 3.53, 11.32], [0.0, 3.6, 13.18], [-3.65, 1.58, 14.9], [-3.65, 3.97, 14.91], [-1.83, 3.65, 15.31], [-3.65, 3.65, 16.89], [-1.83, 3.97, 17.29], [-1.83, 1.58, 17.3], [-1.83, 3.6, 19.02], [-1.83, 3.9, 20.9], [-1.83, 1.6, 20.9], [-3.65, 3.53, 20.9], [-1.83, 3.6, 22.78], [-1.83, 1.58, 24.5], [-1.83, 3.97, 24.51], [-3.65, 3.65, 24.91], [-1.83, 3.65, 26.49], [0.0, 3.97, 26.89], [-3.65, 1.58, 26.9], [-3.65, 3.6, 28.62], [-3.65, 3.79, 30.44], [-3.68, 1.51, 30.57], [-1.81, 3.37, 30.56], [-7.31, -0.84, 32.84], [-3.54, 1.57, 34.4], [-3.63, 3.43, 34.12], [-1.86, 3.58, 35.04], [-1.95, -0.55, 7.3], [-7.24, 3.78, 7.71], [-3.72, 5.37, 7.47], [-3.66, -0.4, 9.44], [-3.78, -0.09, 11.31], [-3.74, 5.61, 11.31], [-1.88, -0.47, 11.32], [0.0, 7.6, 13.18], [-3.65, 5.58, 14.9], [-3.65, -0.03, 14.91], [-1.83, -0.35, 15.31], [-3.65, -0.35, 16.89], [-1.83, -0.03, 17.29], [-1.83, 5.58, 17.3], [-1.83, -0.39, 19.02], [-1.83, -0.1, 20.9], [-1.83, 5.6, 20.9], [-3.65, -0.46, 20.9], [-1.83, -0.39, 22.78], [-1.83, 5.58, 24.5], [-1.83, -0.03, 24.51], [-3.65, -0.35, 24.91], [-1.83, -0.35, 26.49], [0.0, 7.97, 26.89], [-3.65, 5.58, 26.9], [-3.65, -0.39, 28.62], [-3.66, -0.2, 30.44], [-3.62, 5.5, 30.57], [-1.84, -0.56, 30.57], [0.0, 7.74, 32.52], [-3.8, 5.59, 34.38], [-3.69, -0.56, 34.11], [-1.93, -0.45, 34.49], [-5.6, -0.55, 7.3], [-3.59, -0.22, 7.71], [-0.07, 1.37, 7.47], [-0.0, 3.6, 9.44], [-0.13, 3.91, 11.31], [-0.09, 1.61, 11.31], [-5.54, -0.47, 11.32], [-3.65, -0.39, 13.18], [-7.31, -2.42, 14.9], [-7.31, -0.03, 14.91], [-5.48, -0.35, 15.31], [-7.31, -0.35, 16.89], [-5.48, -0.03, 17.29], [-5.48, -2.42, 17.3], [-5.48, -0.39, 19.02], [-5.48, -0.1, 20.9], [-5.48, -2.4, 20.9], [-7.31, -0.46, 20.9], [-5.48, -0.39, 22.78], [-5.48, -2.42, 24.5], [-5.48, -0.03, 24.51], [-7.31, -0.35, 24.91], [-5.48, -0.35, 26.49], [-3.65, -0.03, 26.89], [-7.31, -2.42, 26.9], [-7.31, -0.39, 28.62], [-7.31, -0.26, 30.45], [0.0, 1.52, 30.52], [-5.49, -0.62, 30.56], [-3.81, -0.45, 32.5], [-0.0, 0.41, 35.61], [-0.01, 3.77, 34.36], [-5.45, -0.42, 35.05], [-5.6, 3.45, 7.3], [-3.59, 3.78, 7.71], [-0.07, 5.37, 7.47], [-0.0, 7.6, 9.44], [-0.13, 7.91, 11.31], [-0.09, 5.61, 11.31], [-5.54, 3.53, 11.32], [-3.65, 3.6, 13.18], [-7.31, 1.58, 14.9], [-7.31, 3.97, 14.91], [-5.48, 3.65, 15.31], [-7.31, 3.65, 16.89], [-5.48, 3.97, 17.29], [-5.48, 1.58, 17.3], [-5.48, 3.6, 19.02], [-5.48, 3.9, 20.9], [-5.48, 1.6, 20.9], [-7.31, 3.53, 20.9], [-5.48, 3.6, 22.78], [-5.48, 1.58, 24.5], [-5.48, 3.97, 24.51], [-7.31, 3.65, 24.91], [-5.48, 3.65, 26.49], [-3.65, 3.97, 26.89], [-7.31, 1.58, 26.9], [-7.31, 3.6, 28.62], [0.0, 7.81, 30.47], [-7.3, 1.44, 30.72], [-5.47, 3.43, 30.57], [-3.5, 3.53, 32.5], [0.0, 5.52, 34.15], [0.01, 7.24, 34.1], [-5.38, 3.54, 34.49], [-0.01, 7.26, 48.54], [-1.68, 4.49, 48.51], [-5.64, 0.49, 48.52], [-0.0, 2.21, 48.58], [-4.41, 3.02, 48.73], [-2.91, -0.98, 48.72], [-4.86, -2.56, 47.48], [-2.46, 1.45, 47.49], [-0.0, 5.42, 47.35], [-0.0, 3.64, 45.82], [-5.69, 2.36, 45.83], [-1.63, 6.36, 45.83], [-0.01, 0.73, 46.0], [-3.0, 3.84, 45.96], [-4.32, -0.16, 45.96], [-2.43, 1.45, 44.45], [-4.89, -2.54, 44.46], [-0.0, 5.46, 44.45], [-0.01, 7.25, 43.02], [-1.62, 4.54, 43.02], [-5.69, 0.54, 43.02], [0.0, 2.21, 43.02], [-4.38, 3.04, 43.02], [-2.94, -0.96, 43.02], [-4.88, -2.54, 41.59], [-2.44, 1.46, 41.6], [-0.01, 5.45, 41.6], [-0.01, 3.66, 40.22], [-5.68, 2.37, 40.19], [-1.65, 6.37, 40.19], [-0.01, 0.73, 40.19], [-2.98, 3.83, 40.12], [-4.35, -0.16, 40.14], [-2.52, 1.41, 38.59], [-4.79, -2.54, 38.59], [0.01, 5.35, 38.56], [0.0, 7.44, 37.57], [-1.79, 4.36, 37.28], [-5.51, 0.36, 37.27], [-0.01, 2.23, 37.81], [-4.4, 3.02, 37.39], [-2.89, -0.99, 37.34], [-5.46, -2.53, 35.55], [-1.86, 1.46, 35.55], [-0.0, 5.42, 37.0]], "largest_force_eV_per_A": 0.067}, "notes_on_the_results": {"warnings": ["Alone, the slab of V₂MoO₈ has states deep in its gap, as a face that isn't fully reconstructed does. Its bare levels, the dipole and the work may therefore be far from a real surface's, and so may the line-up where the crystals hardly bond.", "The Fermi level has reached r²SCAN's own conduction band, whose carriers hold it back, so the barriers are less sure. The edges are read just behind the relaxed atoms.", "A negative barrier's size isn't reliable, since the edges were corrected after the charge had settled, and the k-mesh misses the band's extremum. It means that there is little or no barrier, and that the other is about the gap.", "The joined cell has rearranged, moving an atom of O in V₂MoO₈ by 1.9 Å, and another search could end elsewhere.", "Alone, the slab of V₂MoO₈ has rearranged, moving an atom of O by 2.1 Å. Its bare levels are that slab's, and the work is measured against it.", "Alone, the slab of Zr₅Al₃C has rearranged, moving an atom of C by 2.4 Å. Its bare levels are that slab's, and the work is measured against it.", "The joined cell is the search's own, and wasn't started again from the lower bare film, so it may not be the lowest. A lower one would have a higher work, and could have another line-up and dipole.", "The comparison with measurements had each search's own bare slabs and joined cell, so it doesn't test a work that is found this way."], "why_null": "Values of bare_ionisation_energy_eV, bare_electron_affinity_eV and interface_dipole_eV that aren't known to be sound are left out."}, "run_times": ["structure search with the learned potential PET-MAD and D3 (177 atoms): 488 s on 16 vCPUs (AMD EPYC).", "r²SCAN+rVV10 potentials and edges of a bulk crystal in our DFT code (11 atoms): 14 s on 16 vCPUs (Intel Xeon).", "HSE06 band edges of a bulk crystal in our DFT code (11 atoms): 19 s on 16 vCPUs (Intel Xeon).", "r²SCAN+rVV10 relaxation of a slab in our DFT code, 6 runs (45 to 177 atoms): 43 to 1,063 s each on 16 vCPUs (AMD EPYC, Intel Xeon).", "r²SCAN+rVV10 single point of a slab in our DFT code, 2 runs (177 atoms): 263 to 299 s each on 60 vCPUs (AMD EPYC).", "r²SCAN+rVV10 single point of a slab in our DFT code, 3 runs (45 to 132 atoms): 40 to 161 s each on 16 vCPUs (AMD EPYC).", "r²SCAN+rVV10 relaxation of the film that starts from the table's slab in our DFT code (45 atoms): 36 s on 16 vCPUs (Intel Xeon).", "r²SCAN+rVV10 single point of the film that starts from the table's slab in our DFT code (45 atoms): 97 s on 16 vCPUs (Intel Xeon).", "HSE06 band edges of V₂MoO₈, at listed points and over the zone, in our DFT code (11 atoms): 15 s on 16 vCPUs (AMD EPYC)."]}